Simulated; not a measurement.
{"formula": "Au2Zn", "space_group": "Cmcm", "property": "Bader charges", "method": {"name": "r²SCAN, with Bader's analysis of the density", "program": "our DFT code", "known_error": "In our tests on over 100 crystals, our DFT code's and VASP's mean charges of an element differed by 0.01 e in the median, and by about 0.3 e at most, in perchlorates, where our DFT code's match a calculation with all the electrons."}, "notes": ["Sites are numbered by element in the order of the structure's list, and are given only where an element's atoms differ by 0.05 e or more.", "A Bader charge is not an oxidation state: in a salt it's usually smaller, and in an alloy it also counts how the atoms share the space.", "Our own script averages the atoms' charges, and gives any maximum of the density on a bond between two like atoms of a non-metal or metalloid to those atoms.", "Electrons between the atoms, as in an electride, count as an atom's unless the density has a maximum there.", "The values leave out spin–orbit coupling."], "caution": "The crystal's structure or ground state is in some doubt; see the notes after the results.", "structure": {"cell": {"a": 3.742, "b": 12.501, "c": 4.189}, "sites": [["Au", "4c", 0, 0.0751, 0.25], ["Au", "4c", 0, 0.7601, 0.25], ["Zn", "4c", 0, 0.4134, 0.25]], "relaxed_in": "r²SCAN", "starting_structure": "a guess, made by putting other elements into another crystal's structure, and relaxing or resizing it with learned potentials"}, "values": {"mean_charges_e": {"Au": -0.33, "Zn": 0.65}, "charges_of_unlike_sites_e": {"Au1": -0.4, "Au2": -0.25}, "mean_basin_volumes_Å3": {"Au": 18.8, "Zn": 11.5}}, "ground_state": {"method": "r²SCAN", "program": "our DFT code", "energy_above_hull_meV_per_atom": 11, "magnetic_order": "none"}, "notes_on_the_results": {"notes": ["The remaining notes are on the crystal's structure and ground state.", "Another structure of this formula, one built by analogy with a form of MgAu₂, in space group Immm, lies 6 meV per atom below the crystal."]}, "run_times": {"this_property": ["Our DFT code, r²SCAN single point with Bader charges (6 atoms, 900 k-points): 25 s on 4 vCPUs (Intel Xeon)."]}}